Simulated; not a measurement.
{"series": "Selective deposition: Mo(CO)₆ [hexacarbonylmolybdenum] on a layer of BuSH [butanethiol] on each surface", "what_changes": "the surface", "about": "These values are gathered from the members' own records, and the series may have further members that aren't given here. A pair of members is compared in the methods that have both. The methods disagree on it if two put it in opposite orders, each by more than any stated margin, and it's otherwise too close to tell if one is within that margin. Signs are counted likewise. A percentage is null where the mean size is within the margin. Agreement between methods doesn't show that they're right.", "quantities": [{"quantity": "the whole precursor's adsorption energy on the full layer, in eV", "methods_and_checks": ["Plane-wave PAW DFT on slabs in the DFT code. Learned potentials proposed the structures, r²SCAN+rVV10 converged them, and any other method is a single point on those. Energies have no zero-point terms. Each member has the fastest of its searched reactions, by transition-state theory at 250 °C and 10 Pa, so the sort can change along the series. A product can fall back until its by-product leaves, or until a further step uses it up, which is assumed to take a second. An H atom that splits off an arriving molecule on a metal is assumed not to return. The layer is one packing in a small periodic cell, on an ideal slab, and a missing molecule repeats in every cell. A real layer has a range of gaps, and boundaries and dirt, and can spread aside to make room. A co-reactant can also change it, as by hydrolysing a silane's remaining ligands. So these numbers don't say whether a real film grows. No barrier in a layer has been checked against a measurement. Forty cases on layers were searched again, from another seed and with twice the effort. In r²SCAN+rVV10, 76 bound states moved by 0.06 eV on average (5% of the binding), and three were lower by 0.2 to 0.9 eV. 126 reactions' tops moved by 0.15 eV (13% of their mean distance from the gas's level): 12 were lower by 0.2 to 1.3 eV, and 14 higher by 0.2 to 1.0. So the fastest rate at 250 °C moved over a hundredfold on 17 of 75 faces. Both searches share their potentials and their rules for sites, and can miss the same path. These are calculated steps on ideal slabs, and no forecast of whether or where a film grows, even where the methods agree. A rule that we built on such steps called 22 of 50 published cases of selective deposition rightly (44%), where always saying “no selectivity” gets 25."], "members": [{"member": "bare Mo(110)", "r²SCAN+rVV10": -0.4, "rev-vdW-DF2": -0.31, "optB88-vdW": -0.49}, {"member": "bare W(110)", "r²SCAN+rVV10": -0.31, "rev-vdW-DF2": -0.27, "optB88-vdW": -0.43}]}, {"quantity": "the energy of the fastest reaction's top on the full layer, from the reactants, in eV"}, {"quantity": "the whole precursor's adsorption energy on the layer with one molecule missing, in eV", "methods_and_checks": ["Plane-wave PAW DFT on slabs in the DFT code. Learned potentials proposed the structures, r²SCAN+rVV10 converged them, and any other method is a single point on those. Energies have no zero-point terms. Each member has the fastest of its searched reactions, by transition-state theory at 250 °C and 10 Pa, so the sort can change along the series. A product can fall back until its by-product leaves, or until a further step uses it up, which is assumed to take a second. An H atom that splits off an arriving molecule on a metal is assumed not to return. The layer is one packing in a small periodic cell, on an ideal slab, and a missing molecule repeats in every cell. A real layer has a range of gaps, and boundaries and dirt, and can spread aside to make room. A co-reactant can also change it, as by hydrolysing a silane's remaining ligands. So these numbers don't say whether a real film grows. No barrier in a layer has been checked against a measurement. Forty cases on layers were searched again, from another seed and with twice the effort. In r²SCAN+rVV10, 76 bound states moved by 0.06 eV on average (5% of the binding), and three were lower by 0.2 to 0.9 eV. 126 reactions' tops moved by 0.15 eV (13% of their mean distance from the gas's level): 12 were lower by 0.2 to 1.3 eV, and 14 higher by 0.2 to 1.0. So the fastest rate at 250 °C moved over a hundredfold on 17 of 75 faces. Both searches share their potentials and their rules for sites, and can miss the same path. These are calculated steps on ideal slabs, and no forecast of whether or where a film grows, even where the methods agree. A rule that we built on such steps called 22 of 50 published cases of selective deposition rightly (44%), where always saying “no selectivity” gets 25."], "members": [{"member": "bare Mo(110)", "r²SCAN+rVV10": -0.51, "rev-vdW-DF2": -0.27, "optB88-vdW": -0.49}, {"member": "bare W(110)", "note": "It binds more strongly beyond a barrier to its entry.", "r²SCAN+rVV10": -0.55, "rev-vdW-DF2": -0.45, "optB88-vdW": -0.72}]}, {"quantity": "the energy of the fastest reaction's top on the layer with one molecule missing, from the reactants, in eV"}]}